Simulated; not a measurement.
{"reaction": "Hf(CH3O)(MeCp)2(CH3) + B(OH)(OSiH3)2 → Hf(OB(OSiH3)2)(CH3O)(MeCp)2 + CH4", "site": "B(OH)(OSiH3)2 stands for boron's hydroxyl. The surface is silica.", "what": "Exchange. It breaks Hf–C and H–O, and makes Hf–O and H–C.", "abbreviations": {"MeCp": "methylcyclopentadienyl, C6H7"}, "about": "In area-selective deposition, unwanted growth often starts at a few sites or flaws of the surface that should stay bare. This is one first reaction at such a site, of a precursor, a fragment of one, an inhibitor, a co-reactant or a by-product. The second reactant is a small molecule that stands for one site of a surface, and its other groups only cap the bonds that would go on into the solid. It's free in the gas, so it lacks the solid's stiffness, crowding and neighbouring sites, and a cap that bends round and binds can set a value or a trend. Each molecule is taken as a monomer, though some dimerise, as many of Al's do. The entropies and rates are those of two free molecules, so they don't give a chance of sticking to a surface. The reaction was listed by rule, so the same pair may react faster in another way, and its molecules may never have been made. A complex may be held by a cap, and needn't be the lowest. Formulas show which atoms were joined at the start, and no multiple bonds.", "method": {"program": "PySCF 2.15.1, in Gaussian basis sets with density fitting. Elements beyond Kr have scalar-relativistic core potentials, and lighter ones no relativity.", "search": "The learned potential OrbMol-v2 searched each molecule's shapes, conformers and spins. It sought the path from random guesses with the bonds half made, and by drawing the free molecules together, and followed each saddle down on both sides. Isomers of one complex are taken to interconvert freely.", "structures": "The lowest few forms of each molecule and the lowest path's saddles were relaxed in ωB97X-D3(BJ), in def2-TZVP with def2-SVP on C and H. So were that path's intermediates, and the reactants' complex and the deepest one where the potential binds them by over 34 kJ/mol, in one whole spin. That functional also gave the harmonic vibrations (by finite differences), the dipoles, the Mayer bond orders and the Hirshfeld charges, whose free atoms are spherical, spin-restricted Hartree–Fock ones.", "energies": "Single points on those structures in def2-TZVPD, with no counterpoise correction. ωB97M-V is the main method, and each molecule has the spin that is lowest in it. Open shells are unrestricted, and so is a singlet saddle, pair's complex or molecule with a partly filled d shell, where ωB97X-D3(BJ) finds that lower. Those states were tested for stability only in that functional, from which the others start. The d⁰ molecules of Cr, Ru and Os were tested too, unless a doubt says otherwise, but are taken as open shells only where all four functionals prefer that by 8 kJ/mol or more, since exact exchange favours it. Other singlet molecules are restricted and untested. r²SCAN has no exact exchange, and usually puts barriers too low. Spin–orbit coupling is left out, but for the levels of free O, OH and halogen atoms, which are from separate first-order PBE0 runs in our DFT code.", "thermal_terms": "Ideal gases at 1 bar, of rigid rotors with unscaled harmonic vibrations, each in one conformer. The entropy of modes under about 100 cm⁻¹ is damped by Grimme's formula. All the methods share these terms.", "rates": "Transition-state theory from the free reactants over each saddle, with Eckart's tunnelling. That is in series with their meeting, as hard spheres 5 Å across, and with the products' parting, by detailed balance with such a meeting (or for a single product, with its falling apart at kT/h). They're forward rates, in the limit of high pressure, with any complex in a steady state. An error of 10 kJ/mol changes one eightfold at 300 °C. The shared entropies' error can be tenfold too, and isn't in the spread."}, "known_errors": ["Against measurements on small molecules, ωB97M-V missed three of our five marks. Its reaction enthalpies are off by 7 kJ/mol on average (8%) in 27 cases with no transition metal, which passed, and by 20 (24%) in 14 with one, which missed. Its 16 rates of abstraction are off threefold on average, which passed. Its 12 other rates are off twentyfold, and their changes between like cases by 106%, which missed. The worst are its only two of transition metals: Ti(NMe2)4 with NH3 is ten million times too slow, for no known reason, and Fe(CO)4 with H2, which changes spin, 20,000 times too fast. Its 20 activation energies are off by 7 kJ/mol (42%), which missed. In that order CCSD(T), which lacks that Ti case, is off by 6%, 16%, elevenfold, eightfold and 21%. Four more cases have no calculated rate. Nearly all the rates are of silanes and germanes, and none is of Mo, W, Ru, Rh or Ir, nor of an exchange between centres, a silylation, an addition to an oxo or a transfer of O.", "In 47 random cases with a rate, most of them small, a separate search from other random starts gave one over ten times higher in 1 (2%), by 300,000 times, and over ten times lower in 2.", "DFT refines only the potential's lowest saddle for a stage, unless that fails. ", "No site's model was checked against a measurement on a surface. So a small difference between two sites may be chance."], "molecules": {"Hf(CH3O)(MeCp)2(CH3)": {"spin": "singlet", "reacting_bonds": ["Hf–C 2.27 Å, order 1.07"], "charges_e": ["Hf +0.56"], "dipole_D": 1.67, "symmetry_number": 1}, "B(OH)(OSiH3)2": {"spin": "singlet", "reacting_bonds": ["H–O 0.96 Å, order 0.91"], "dipole_D": 0.68, "symmetry_number": 1}, "Hf(OB(OSiH3)2)(CH3O)(MeCp)2": {"spin": "singlet", "reacting_bonds": ["Hf–O 2.00 Å, order 0.84"], "charges_e": ["Hf +0.64"], "dipole_D": 2.69, "symmetry_number": 1}, "CH4": {"spin": "singlet", "reacting_bonds": ["H–C 1.10 Å, order 1.00"], "dipole_D": 0.0, "symmetry_number": 12}}, "reaction_enthalpy_at_298_K_kJ_mol": {"ωB97M-V": -182.0, "PW6B95-D3(BJ)": -184.1, "PBE0-D3(BJ)": -176.9, "r²SCAN-D4": -185.5, "range": "8.6 kJ/mol, 5% of their mean size", "signs": "agree"}, "of_which_zero_point_kJ_mol": -2.3, "reaction_entropy_at_298_K_J_mol_K": -53.9, "ωB97M-V_reaction_free_energy_at_1_bar_kJ_mol": {"100 °C": -161.1, "200 °C": -154.5, "300 °C": -147.6, "400 °C": -140.6}, "paths": [{"whole_spin": "singlet", "tries": 224, "path": "The lowest found. A lower one may exist.", "stages": [{"saddle_between": "the reactants' complex and the products' complex, by descents on the potential, whose saddle is like this one", "imaginary_mode_cm-1": "1246i", "enthalpy_over_the_free_reactants_at_298_K_kJ_mol": {"ωB97M-V": 10.8, "PW6B95-D3(BJ)": 11.1, "PBE0-D3(BJ)": 9.5, "r²SCAN-D4": 7.2, "range": "3.9 kJ/mol, 40% of their mean size", "signs": "agree"}, "of_which_zero_point_kJ_mol": 0.4, "entropy_at_298_K_J_mol_K": -247.8, "parting": ["Hf–C 2.49 Å, order 0.77", "H–O 1.16 Å, order 0.43"], "forming": ["Hf–O 2.13 Å, order 0.67", "H–C 1.44 Å, order 0.37"], "other_bonds_between_the_two": ["Hf–H 2.08 Å, order 0.23", "O–B 1.55 Å, order 0.71"], "charge_on_the_first_reactants_atoms_e": 0.45, "structure_Å": "Hf 0.00 0.00 0.00; C 0.42 -1.94 1.50; H 1.27 -1.37 1.90; H 0.83 -2.91 1.19; H -0.27 -2.12 2.35; C 1.74 -2.81 -1.40; H 0.71 -3.17 -1.53; H 2.18 -3.29 -0.51; H 2.32 -3.13 -2.28; C 1.77 -1.31 -1.28; C 1.19 -0.41 -2.19; H 0.57 -0.71 -3.03; C 1.48 0.92 -1.78; H 1.17 1.83 -2.29; C 2.31 0.84 -0.63; H 2.73 1.68 -0.09; C 2.46 -0.53 -0.30; H 3.04 -0.92 0.53; C -2.85 2.21 0.05; H -2.61 2.83 -0.83; H -3.51 2.81 0.70; H -3.41 1.33 -0.30; C -1.62 1.81 0.80; C -1.55 0.83 1.82; H -2.37 0.18 2.12; C -0.24 0.84 2.36; H 0.11 0.22 3.18; C 0.52 1.79 1.66; H 1.56 2.04 1.86; C -0.32 2.38 0.67; H -0.04 3.17 -0.03; C -1.68 0.95 -2.78; H -1.16 0.47 -3.63; H -1.30 1.97 -2.64; H -2.76 0.99 -3.00; O -1.48 0.21 -1.59; O -1.47 -1.53 -0.17; H -0.61 -1.93 0.49; B -2.03 -1.23 -1.49; O -1.51 -2.01 -2.57; Si -2.46 -2.86 -3.60; H -1.55 -3.62 -4.50; H -3.35 -3.83 -2.90; H -3.30 -1.97 -4.45; O -3.47 -1.20 -1.49; Si -4.41 -1.72 -0.25; H -4.30 -0.84 0.95; H -5.82 -1.68 -0.72; H -4.09 -3.11 0.16"}], "lowest_complexes_found": [{"what": "the reactants' complex", "enthalpy_over_the_free_reactants_at_298_K_kJ_mol": {"ωB97M-V": -74.5, "PW6B95-D3(BJ)": -72.8, "PBE0-D3(BJ)": -65.4, "r²SCAN-D4": -61.8, "range": "12.7 kJ/mol, 19% of their mean size", "signs": "agree"}, "entropy_at_298_K_J_mol_K": -238.8, "parting": ["Hf–C 2.29 Å, order 1.04", "H–O 0.96 Å, order 0.88"], "forming": ["Hf–O 2.23 Å, order 0.38", "H–C 2.69 Å, order 0.00"], "other_bonds_between_the_two": ["O–B 1.50 Å, order 0.78"], "charge_on_the_first_reactants_atoms_e": 0.24}]}], "rates": {"°C": [100, 200, 300, 400], "log10_rate_constant_cm3_per_molecule_and_s": {"ωB97M-V": [-20.5, -20.1, -19.7, -19.5], "PW6B95-D3(BJ)": [-20.5, -20.1, -19.8, -19.5], "PBE0-D3(BJ)": [-20.3, -19.9, -19.6, -19.4], "r²SCAN-D4": [-20.0, -19.7, -19.4, -19.2], "range": [0.5, 0.4, 0.4, 0.3]}, "ωB97M-V_log10_chance_per_collision": [-10.8, -10.5, -10.2, -9.9], "ωB97M-V_limited_at_300_°C_by": "a saddle", "ωB97M-V_tunnelling_factor_at_the_highest_saddle": [2.4, 1.7, 1.4, 1.3]}, "doubts": ["Some of these results are doubtful; see the notes after them."], "notes_on_the_results": {"doubts": ["The highest saddle is also held by another of the model's groups (O–B 1.55 Å, order 0.71). Unless that is a neighbouring group of the site itself, a surface may not offer it, so the saddle may lie too low."]}, "run_times": ["search over shapes, conformers and spins, with the learned potential OrbMol-v2, 2 runs (36 to 44 atoms): 297 to 460 s each on 16 vCPUs (AMD EPYC).", "ωB97X-D3(BJ) relaxations and vibrations, and single points in four functionals, in PySCF (36 atoms): 8,254 s on 16 vCPUs (AMD EPYC).", "search over shapes, conformers and spins, with the learned potential OrbMol-v2, 2 runs (5 to 13 atoms): 9 to 47 s each on 4 vCPUs (AMD EPYC, Intel Xeon).", "ωB97X-D3(BJ) relaxations and vibrations, and single points in four functionals, in PySCF (13 atoms): 347 s on 8 vCPUs (AMD EPYC).", "ωB97X-D3(BJ) relaxations and vibrations, and single points in four functionals, in PySCF (44 atoms): 22,021 s on 32 vCPUs (AMD EPYC).", "ωB97X-D3(BJ) relaxations and vibrations, and single points in four functionals, in PySCF (5 atoms): 15 s on 4 vCPUs (AMD EPYC).", "search for a reaction's path, with the learned potential OrbMol-v2 (49 atoms): 7,646 s on 16 vCPUs (AMD EPYC).", "ωB97X-D3(BJ) saddle search and vibrations, and single points in four functionals, in PySCF (49 atoms): 15,610 s on 32 vCPUs (AMD EPYC).", "ωB97X-D3(BJ) relaxation of a complex, its vibrations, and single points in four functionals, in PySCF (49 atoms): 22,324 s on 32 vCPUs (Intel Xeon).", "search for a reaction's path, with the learned potential OrbMol-v2 (49 atoms): 1,793 s on 32 vCPUs (Intel Xeon)."]}